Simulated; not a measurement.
{"formula": "Sc3Ir2Si4", "space_group": "Pnma", "property": "orbital make-up of the electronic states", "method": {"name": "r²SCAN, with Löwdin's projections of the states", "program": "our DFT code", "known_error": "In our tests on 61 crystals, our DFT code and VASP agreed within 0.05 eV on a centre and 1 point on a share nine times in ten, but another choice of orbitals often changes a share by 10 to 60% of itself, and typically moves a centre by 0.1 eV, or by 0.3 for an early metal's d and 0.7 for a metal's p."}, "notes": ["Our DFT code projects the states on free atoms' orbitals, made orthogonal by Löwdin's method, and our own script averages over energy, so counts and shares are approximate.", "A shell's centre is the mean energy of the middle 80% of its filled states, over all its element's atoms, and its marks are the means around their 10% and 90% points. Its count includes its share of the bonds, so a formally empty shell has one too.", "Energies are from the Fermi level, and states are counted down to −12 eV, or −17 for Sc 3d and Si 3p. A shell may have gaps between its marks, so its centre is a mean and needn't be a level. Weight in a distant band can pull a mark far out, and the centre too.", "Densities of states are of both spins, and are converged to about 5%, except beside narrow peaks and in dips. Those at the Fermi level are averaged over about 0.1 eV, so beside a steep edge they take in its tail.", "The rest of the states lies in shells that aren't named, such as most elements' outer s, or in no orbital, as between the atoms. Most metals' empty p shells aren't projected on, so their neighbours' counts and shares take in part of that weight.", "The d shell of Sc is wide enough to take in part of the neighbours' states, so its weight in the filled states and at the Fermi level can be too high.", "These states are calculated without spin–orbit coupling, which would split Ir 5d."], "caution": "The crystal's structure or ground state is in some doubt; see the notes after the results.", "structure": {"cell": {"a": 11.716, "b": 4.059, "c": 12.357}, "sites": [["Sc", "4c", 0.0189, 0.25, 0.1909], ["Sc", "4c", 0.2434, 0.25, 0.3455], ["Sc", "4c", 0.2956, 0.25, 0.0803], ["Ir", "4c", 0.4097, 0.25, 0.5227], ["Ir", "4c", 0.4451, 0.25, 0.8678], ["Si", "4c", 0.0615, 0.25, 0.4713], ["Si", "4c", 0.1082, 0.25, 0.928], ["Si", "4c", 0.1236, 0.25, 0.7307], ["Si", "4c", 0.3261, 0.25, 0.699]], "relaxed_in": "r²SCAN", "starting_structure": "a guess, made by putting other elements into another crystal's structure, and relaxing or resizing it with learned potentials"}, "values": {"filled_shells": {"Sc 3d": {"electrons_per_atom": 1.9, "centre_eV": -2.23, "lower_mark_eV": -6.6, "upper_mark_eV": -0.3}, "Ir 5d": {"electrons_per_atom": 8.1, "centre_eV": -3.65, "lower_mark_eV": -6.0, "upper_mark_eV": -1.4}, "Si 3p": {"electrons_per_atom": 3.0, "centre_eV": -3.92, "lower_mark_eV": -7.4, "upper_mark_eV": -1.1}}, "states_at_the_fermi_level_per_eV_per_atom": 0.38, "mean_states_per_eV_per_atom_in_ranges_from_the_fermi_level": {"−1.5 to 0 eV": 0.5, "−0.3 to 0 eV": 0.41, "0 to 0.3 eV": 0.34, "0 to 1.5 eV": 0.39}, "shares_at_the_fermi_level_percent": {"Sc 3d": 48, "Si 3p": 22, "Ir 5d": 21, "the rest": 9}, "states_at_the_fermi_level_per_eV_per_atom_of_its_element": {"Sc 3d": 0.55, "Ir 5d": 0.35, "Si 3p": 0.18}}, "ground_state": {"method": "r²SCAN", "program": "our DFT code", "energy_above_hull_meV_per_atom": 2, "magnetic_order": "none"}, "notes_on_the_results": {"notes": ["Within 1.5 eV of the Fermi level the density of states, per eV and atom and averaged over about 0.1 eV, is highest (0.61) at −1.45 eV. Within 1.5 eV of the Fermi level it is lowest (0.27) at +0.90 eV.", "The remaining notes are on the crystal's structure and ground state.", "Learned potentials relaxed some other structures of this formula and put them higher, and DFT didn't calculate them, so one may still be lower."]}, "run_times": {"this_property": ["Our DFT code, r²SCAN single point with density of states (36 atoms, 81 k-points, 576-point k-mesh for the density of states): 3.0 min on 16 vCPUs (Intel Xeon)."]}}